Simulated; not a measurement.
{"formula": "BaGeB2S6", "space_group": "P1", "property": "Bader charges", "method": {"name": "r²SCAN, with Bader's analysis of the density", "program": "our DFT code", "known_error": "In our tests on over 100 crystals, our DFT code's and VASP's mean charges of an element differed by 0.01 e in the median, and by about 0.3 e at most, in perchlorates, where our DFT code's match a calculation with all the electrons."}, "notes": ["Sites are numbered by element in the order of the structure's list, and are given only where an element's atoms differ by 0.05 e or more.", "A Bader charge is not an oxidation state: in a salt it's usually smaller, and in an alloy it also counts how the atoms share the space.", "Our own script averages the atoms' charges, and gives any maximum of the density on a bond between two like atoms of a non-metal or metalloid to those atoms.", "The remaining notes are on the crystal's structure and ground state.", "The gap in r²SCAN is typically 20 to 30% too narrow, by our tests."], "values": {"mean_charges_e": {"Ba": 1.56, "Ge": 1.37, "B": 1.59, "S": -1.02}, "charges_of_unlike_sites_e": {"S1": -1.1, "S2": -0.95, "S3": -0.98, "S4": -0.97, "S5": -1.16, "S6": -0.95}, "mean_basin_volumes_Å3": {"Ba": 26.5, "Ge": 12.9, "B": 3.9, "S": 25.2}}, "structure": {"cell": {"a": 5.808, "b": 5.972, "c": 6.098, "alpha": 103.01, "beta": 98.23, "gamma": 100.74}, "sites": [["Ba", "1a", 0, 0, 0], ["Ge", "1a", 0.5357, 0.7843, 0.3986], ["B", "1a", 0.3787, 0.5214, 0.799], ["B", "1a", 0.8047, 0.3826, 0.5618], ["S", "1a", 0.108, 0.2837, 0.5994], ["S", "1a", 0.2628, 0.562, 0.0903], ["S", "1a", 0.4233, 0.8278, 0.7372], ["S", "1a", 0.6011, 0.1292, 0.3068], ["S", "1a", 0.6758, 0.4229, 0.8352], ["S", "1a", 0.8702, 0.6635, 0.451]], "relaxed_in": "r²SCAN", "starting_structure": "a guess, made by putting other elements into another crystal's structure, and relaxing or resizing it with learned potentials"}, "ground_state": {"method": "r²SCAN", "program": "our DFT code", "energy_above_hull_meV_per_atom": 0, "magnetic_order": "none"}, "run_times": {"this_property": ["Our DFT code, r²SCAN single point with Bader charges (10 atoms, 210 k-points): 10 s on 16 vCPUs (AMD EPYC)."]}}